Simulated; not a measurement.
{"material": "P6/mmm NdGa₂(0001) on F-43m GaP(110)", "family": "metals on semiconductors and insulators", "design": {"substrate": "GaP", "film": "NdGa2", "fit": 1}, "method": "One abrupt interface between two stoichiometric slabs in vacuum, at 0 K, with the film strained to the substrate. Indices are on the axes of each space group's standard setting. Each crystal was relaxed beforehand in r²SCAN+rVV10 in VASP. The learned potential PET-MAD ranked its faces and endings, and with D3 chose the arrangement, and but for magnetic metals and some other magnets set the film's thinning and inner displacements and each slab's far face, which DFT holds as they are. r²SCAN+rVV10 in our DFT code (PAW, 480 eV, dipole correction) relaxed up to 6 Å on each side of the interface, and the same atoms of each slab alone, for up to three pairs of endings. The values are those of the pair with the highest work of separation less the cost of its two cuts, which is the potential's less what the bare slabs gain in DFT. Band edges are those of the unstrained bulk crystals in HSE06, plus any spin–orbit shift from r²SCAN in VASP, lined up by the atoms' potentials in each slab's middle, and followed to the interface along any field there.", "check_against_measurements": {"summary": "The barriers were compared with published measurements on 249 pairs, whatever face was measured and with a pair's two barriers related by its measured gap, and were 0.45 eV off for electrons and 0.53 for holes (root mean square), with the largest misses on wide gaps. Their differences between two substrates under one metal beat predicting none, though for electrons only narrowly without the gaps of over 5 eV, but those between two metals on one substrate didn't: they were 0.44 eV off against 0.38, though 70% of those measured at 0.2 eV or more had the right sign. The works were compared with those of 62 pairs, mostly from liquid drops on ceramics or glass and then raised by 28% (the median by which the solid metals' calculated surface energies exceed their liquids' measured surface tensions), and were 0.76 J/m² too high on average, most of all on nitrides, SiC and diamond, and their differences were worse than predicting none (1.04 against 0.54 J/m²). The dipole is unchecked. Where two metals' barriers were calculated to differ by 0.65 eV or more, the measured difference was typically a third of that, so a ranking of metals is the calculation's, and may not hold in real contacts. The 25 electron barriers that were calculated at 0.6 eV or less, with 1.5 eV or more for holes, were 0.5 eV too low on average. About a fifth of the library was added after this comparison: most of its magnets, ordered alloys and semimetals, every crystal of over 24 atoms, and those with Pr, Nd or a noble gas. Eleven electron barriers with those metals, seven of them Cr's, were then 0.77 eV off, or 0.43 without Cr on BN, which was 2.2 eV too low. Three more were stopped unfinished.", "properties": {"electron barrier": {"bar": "missed, with an error in a change of substrate of 0.63 eV, against a bar of 0.40 and 1.31 for predicting no change", "least_change_taken_as_resolved": "0.65 eV"}, "hole barrier": {"bar": "missed, with an error in a change of substrate of 0.80 eV, against a bar of 0.40 and 1.71 for predicting no change", "least_change_taken_as_resolved": "0.8 eV"}}, "failed": {"a barrier's change between two metals on one substrate": "an error of 0.44 eV, against a bar of 0.40 and 0.38 for predicting no change", "work of separation": "an error in a change of 1.04 J/m², against a bar of 0.45 and 0.54 for predicting no change"}}, "known_limit": "Against measurements of liquid metals on crystals with a gap, this method's works of separation did worse than predicting no change. They are those of ideal, clean faces, and can be many times the measured ones, above all on diamond, SiC and nitrides. Our DFT code often warns that a k-mesh, which is shifted off Γ, lacks the crystal's symmetry. For 107 bulk crystals with that warning, the HSE06 gaps were within 0.1 eV of VASP's. Its effect on the slabs is untested.", "warnings": ["The 4f electrons of Nd are held in the core, as for a trivalent atom, by pslibrary's PAW files with an added f projector that was set by agreement with VASP.", "Nothing tests how far the two crystals would react in time, or whether this interface could be grown. Other faces, endings or oxygen contents can give very different values."], "substrate": {"formula": "GaP", "space_group": "F-43m", "lattice_lengths_A": [5.434, 5.434, 5.434], "face": "(110)", "cells_in_the_ending": 1, "outer_planes_before_relaxing": "GaP, GaP at 1.9 Å", "on_the_relaxed_bare_face": "each element's outermost atom lies at a depth of 0.0 Å for P and 0.6 Å for Ga", "hse06_gap_eV": 2.21, "r2scan_rvv10_gap_without_spin_orbit_coupling_eV": 1.79, "spin_orbit_coupling_included": true, "bare_ionisation_energy_eV": 5.75, "bare_electron_affinity_eV": 3.54}, "film": {"formula": "NdGa2", "space_group": "P6/mmm", "lattice_lengths_A": [4.232, 4.232, 4.293], "face": "(0001)", "cells_in_the_ending": 1, "outer_planes_before_relaxing": "Nd, Ga₂ at 2.1 Å", "on_the_relaxed_bare_face": "each element's outermost atom lies at a depth of 0.0 Å for Nd and 1.8 Å for Ga", "note": "The lattice lengths are the unstrained crystal's, and the bare levels the strained film's.", "bare_work_function_eV": 3.22}, "fit": "5 cells of NdGa₂(0001) on 4 of GaP(110), with [1-100] along [1-10], in 83.5 Å² and 125 atoms; the film is strained by +4.9% and +2.7% in the plane and −4.3% along its normal", "values": {"electron_barrier_eV": 1.7, "hole_barrier_eV": 0.51, "work_of_separation_J_per_m2": 1.9, "shortest_distance_across_A": 2.67, "interface_dipole_eV": -2.02}, "standard_errors": {}, "definitions": {"electron_barrier_eV": "The substrate's conduction edge less the Fermi level.", "hole_barrier_eV": "The Fermi level less the substrate's valence edge.", "work_of_separation_J_per_m2": "The energy to part the interface into two relaxed slabs, with the film still strained.", "shortest_distance_across_A": "The shortest distance between an atom of the substrate and one of the film.", "interface_dipole_eV": "How far joining raises the film's levels against the substrate's, from where a common vacuum level puts them."}, "search": ["the learned potential PET-MAD, with D3's dispersion, relaxed 32 placings of 2 pairs of endings, and has a work of separation of 1.93 J/m² for this one", "GaP ends, before relaxing and in one cell of its face, in GaP, GaP at 1.9 Å", "NdGa₂ ends, before relaxing and in one cell of its face, in Nd, Ga₂ at 2.1 Å", "the potential has no spin, and was given La in place of Nd"], "other_endings": ["in the same DFT with NdGa₂ ending in Ga₂, Nd at 2.1 Å, which ranks 0.81 J/m² behind: electron barrier 1.07 eV, hole barrier 1.14 eV, dipole −0.58 eV and work of separation 1.14 J/m², with a bare work function of 4.03 eV for NdGa₂ and Ga–P nearest across (its joined cell's furthest atom, of Ga, moved 0.50 Å)"], "bonding": "shortest distance across 2.67 Å (Nd–P, the film's atom first); contacts within 1.17 times their covalent radii and 0.7 Å of both atoms' shortest: Nd–P 7.2 per nm² at 2.67–3.30 Å, Nd–Ga 8.4 per nm² at 3.03–3.36 Å", "structure": {"cell_A": [[-7.685, 0.0, 0.0], [-3.843, -10.869, 0.0], [0.0, 0.0, 43.2]], "symbols": "Ga P Ga P Ga P Ga P Ga P Ga P Ga P Ga P Ga P Ga P Ga P Ga P Ga P Ga P Ga P Ga P Ga P Ga P Ga P Ga P Ga P Ga P Ga P Ga P Ga P Ga P Ga P Ga P Ga P Ga P Ga P Ga P Ga P Ga P Ga P Ga P Ga P Ga P Ga P Ga P Ga Ga Nd Ga Ga Nd Ga Ga Nd Ga Ga Nd Ga Ga Nd Ga Ga Nd Ga Ga Nd Ga Ga Nd Ga Ga Nd Ga Ga Nd Ga Ga Nd Ga Ga Nd Ga Ga Nd Ga Ga Nd Ga Ga Nd", "substrate_atoms": 80, "positions_from_the_learned_potential_A": [[-5.77, -3.1, 7.12], [-7.69, -4.23, 6.52], [-7.69, -5.43, 8.57], [-5.77, -1.36, 8.66], [-5.76, -2.73, 10.59], [-7.69, -4.1, 10.55], [-7.69, -5.43, 12.49], [-5.76, -1.36, 12.49], [-5.76, -2.72, 14.41], [-7.69, -4.08, 14.41], [-7.69, -5.43, 16.33], [-5.76, -1.36, 16.33], [-5.76, -2.72, 18.25], [-7.69, -4.08, 18.25], [-7.67, -5.45, 20.16], [-5.76, -1.35, 20.2], [-5.76, -2.68, 22.15], [-7.68, -4.09, 22.06], [-7.81, -5.35, 24.04], [-5.78, -1.46, 24.2], [-1.93, -3.1, 7.12], [-3.85, -4.23, 6.52], [-3.84, -5.43, 8.57], [-1.92, -1.36, 8.66], [-1.92, -2.73, 10.59], [-3.84, -4.1, 10.55], [-3.84, -5.43, 12.49], [-1.92, -1.36, 12.49], [-1.92, -2.72, 14.41], [-3.84, -4.08, 14.41], [-3.84, -5.43, 16.33], [-1.92, -1.36, 16.33], [-1.92, -2.72, 18.25], [-3.84, -4.08, 18.25], [-3.86, -5.45, 20.16], [-1.92, -1.33, 20.1], [-1.92, -2.79, 21.89], [-3.85, -4.09, 22.07], [-3.71, -5.35, 24.06], [-1.93, -1.49, 23.77], [-5.77, -8.53, 7.12], [-7.69, -9.67, 6.52], [-7.69, -10.87, 8.57], [-5.77, -6.79, 8.66], [-5.76, -8.17, 10.59], [-7.69, -9.53, 10.55], [-3.84, 0.0, 12.49], [-5.76, -6.79, 12.49], [-5.76, -8.15, 14.41], [-7.69, -9.51, 14.41], [-3.84, 0.0, 16.33], [-5.76, -6.79, 16.33], [-5.76, -8.15, 18.25], [-7.69, -9.51, 18.25], [-7.68, -10.85, 20.19], [-5.76, -6.82, 20.18], [-5.77, -8.08, 22.18], [-7.66, -9.52, 22.15], [-3.72, -0.01, 24.11], [-5.77, -6.63, 24.1], [-9.61, -8.53, 7.12], [-3.85, -9.67, 6.52], [-3.84, -10.87, 8.57], [-9.61, -6.79, 8.66], [-9.61, -8.17, 10.59], [-3.84, -9.53, 10.55], [0.0, 0.0, 12.49], [-9.61, -6.79, 12.49], [-9.61, -8.15, 14.41], [-3.84, -9.51, 14.41], [0.0, 0.0, 16.33], [-9.61, -6.79, 16.33], [-9.61, -8.15, 18.25], [-3.84, -9.51, 18.25], [-3.85, -10.85, 20.19], [-9.61, -6.8, 20.16], [-9.6, -8.21, 22.04], [-3.87, -9.52, 22.14], [-0.12, -0.01, 24.08], [-9.62, -6.97, 23.99], [-4.41, -6.11, 36.68], [-3.13, -8.28, 36.68], [-9.53, -6.1, 34.92], [-4.41, -6.1, 32.76], [-3.13, -8.27, 32.76], [-9.53, -6.1, 30.66], [-4.47, -6.12, 28.29], [-3.14, -8.27, 28.61], [-9.54, -6.03, 26.57], [-8.25, -8.28, 36.68], [-6.97, -10.46, 36.68], [-5.69, -8.27, 34.92], [-8.25, -8.27, 32.76], [-6.97, -10.45, 32.76], [-5.69, -8.26, 30.67], [-8.23, -8.29, 28.36], [-6.99, -10.46, 28.68], [-5.71, -8.48, 26.33], [-4.41, -1.76, 36.68], [-3.13, -3.93, 36.68], [-1.84, -1.75, 34.92], [-4.41, -1.75, 32.76], [-3.13, -3.93, 32.76], [-1.84, -1.76, 30.65], [-4.44, -1.77, 28.31], [-3.17, -3.93, 28.63], [-1.82, -1.7, 26.48], [-4.41, -10.46, 36.68], [-6.97, -1.76, 36.68], [-9.53, -10.45, 34.92], [-4.41, -10.45, 32.76], [-6.97, -1.75, 32.76], [-9.53, -10.44, 30.67], [-4.4, -10.45, 28.52], [-6.93, -1.76, 28.61], [-9.58, -10.42, 26.39], [-8.25, -3.93, 36.68], [-6.97, -6.11, 36.68], [-5.69, -3.93, 34.92], [-8.25, -3.93, 32.76], [-6.97, -6.1, 32.76], [-5.68, -3.93, 30.64], [-8.2, -3.91, 28.42], [-6.95, -6.12, 28.61], [-5.72, -4.01, 26.11]], "relaxed_positions_A": [[-5.77, -3.1, 7.12], [-7.69, -4.23, 6.52], [-7.69, -5.43, 8.57], [-5.77, -1.36, 8.66], [-5.76, -2.73, 10.59], [-7.69, -4.1, 10.55], [-7.69, -5.43, 12.49], [-5.76, -1.36, 12.49], [-5.76, -2.72, 14.41], [-7.69, -4.08, 14.41], [-7.69, -5.43, 16.33], [-5.76, -1.36, 16.33], [-5.76, -2.72, 18.25], [-7.69, -4.08, 18.25], [-7.67, -5.45, 20.17], [-5.76, -1.34, 20.21], [-5.76, -2.68, 22.16], [-7.67, -4.09, 22.08], [-7.8, -5.29, 24.11], [-5.77, -1.5, 24.27], [-1.93, -3.1, 7.12], [-3.85, -4.23, 6.52], [-3.84, -5.43, 8.57], [-1.92, -1.36, 8.66], [-1.92, -2.73, 10.59], [-3.84, -4.1, 10.55], [-3.84, -5.43, 12.49], [-1.92, -1.36, 12.49], [-1.92, -2.72, 14.41], [-3.84, -4.08, 14.41], [-3.84, -5.43, 16.33], [-1.92, -1.36, 16.33], [-1.92, -2.72, 18.25], [-3.84, -4.08, 18.25], [-3.86, -5.45, 20.17], [-1.92, -1.33, 20.11], [-1.92, -2.8, 21.91], [-3.85, -4.1, 22.09], [-3.7, -5.29, 24.13], [-1.91, -1.45, 23.76], [-5.77, -8.53, 7.12], [-7.69, -9.67, 6.52], [-7.69, -10.87, 8.57], [-5.77, -6.79, 8.66], [-5.76, -8.17, 10.59], [-7.69, -9.53, 10.55], [-3.84, 0.0, 12.49], [-5.76, -6.79, 12.49], [-5.76, -8.15, 14.41], [-7.69, -9.51, 14.41], [-3.84, 0.0, 16.33], [-5.76, -6.79, 16.33], [-5.76, -8.15, 18.25], [-7.69, -9.51, 18.25], [-7.68, -10.84, 20.2], [-5.76, -6.81, 20.19], [-5.76, -8.07, 22.19], [-7.66, -9.51, 22.17], [-3.69, 0.03, 24.17], [-5.76, -6.61, 24.16], [-9.61, -8.53, 7.12], [-3.85, -9.67, 6.52], [-3.84, -10.87, 8.57], [-9.61, -6.79, 8.66], [-9.61, -8.17, 10.59], [-3.84, -9.53, 10.55], [0.0, 0.0, 12.49], [-9.61, -6.79, 12.49], [-9.61, -8.15, 14.41], [-3.84, -9.51, 14.41], [0.0, 0.0, 16.33], [-9.61, -6.79, 16.33], [-9.61, -8.15, 18.25], [-3.84, -9.51, 18.25], [-3.85, -10.84, 20.2], [-9.61, -6.8, 20.17], [-9.6, -8.19, 22.07], [-3.86, -9.51, 22.17], [-0.13, 0.03, 24.16], [-9.6, -6.99, 24.06], [-4.42, -6.13, 36.47], [-3.14, -8.3, 36.47], [-9.54, -6.12, 34.71], [-4.42, -6.12, 32.55], [-3.14, -8.3, 32.55], [-9.55, -6.13, 30.56], [-4.47, -6.14, 28.35], [-3.16, -8.28, 28.53], [-9.55, -6.03, 26.55], [-8.27, -8.3, 36.47], [-6.98, -10.48, 36.47], [-5.7, -8.3, 34.71], [-8.27, -8.3, 32.55], [-6.98, -10.47, 32.55], [-5.7, -8.29, 30.57], [-8.24, -8.29, 28.34], [-7.02, -10.48, 28.6], [-5.71, -8.51, 26.26], [-4.42, -1.78, 36.47], [-3.14, -3.96, 36.47], [-1.86, -1.77, 34.71], [-4.42, -1.77, 32.55], [-3.14, -3.95, 32.55], [-1.86, -1.78, 30.56], [-4.45, -1.79, 28.34], [-3.19, -3.94, 28.57], [-1.86, -1.75, 26.43], [-4.42, -10.48, 36.47], [-6.98, -1.78, 36.47], [-9.54, -10.47, 34.71], [-4.42, -10.47, 32.55], [-6.98, -1.77, 32.55], [-9.54, -10.47, 30.56], [-4.4, -10.47, 28.49], [-6.95, -1.77, 28.53], [-9.57, -10.41, 26.37], [-8.27, -3.96, 36.47], [-6.98, -6.13, 36.47], [-5.7, -3.95, 34.71], [-8.27, -3.95, 32.55], [-6.98, -6.12, 32.55], [-5.7, -3.94, 30.55], [-8.21, -3.93, 28.43], [-6.96, -6.13, 28.58], [-5.72, -3.96, 26.13]], "largest_force_eV_per_A": 0.024}, "run_times": ["structure search with the learned potential PET-MAD and D3 (125 atoms): 252 s on 16 vCPUs (AMD EPYC).", "r²SCAN+rVV10 potentials and edges of a bulk crystal in our DFT code (2 atoms): 3 s on 16 vCPUs (AMD EPYC).", "HSE06 band edges of a bulk crystal in our DFT code (2 atoms): 8 s on 16 vCPUs (Intel Xeon).", "r²SCAN+rVV10 relaxation of a slab in our DFT code, 2 runs (80 to 125 atoms): 48 to 162 s each on 16 vCPUs (AMD EPYC).", "r²SCAN+rVV10 single point of a slab in our DFT code (125 atoms): 190 s on 60 vCPUs (AMD EPYC).", "r²SCAN+rVV10 single point of a slab in our DFT code (80 atoms): 114 s on 16 vCPUs (AMD EPYC).", "r²SCAN+rVV10 relaxation of a slab in our DFT code, 3 runs (45 to 125 atoms): 298 to 1,290 s each on 16 vCPUs (AMD EPYC).", "r²SCAN+rVV10 single point of a slab in our DFT code, 2 runs (45 atoms): 250 to 369 s each on 16 vCPUs (AMD EPYC).", "r²SCAN+rVV10 single point of a slab in our DFT code (125 atoms): 867 s on 60 vCPUs (AMD EPYC)."]}